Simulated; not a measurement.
{"property": "nucleation of a metal on a surface: a small cluster, flat against heaped", "metal": "Al", "atoms": 2, "substrate": "bare β-Si₃N₄(0001)", "series": ["Al clusters on bare β-Si₃N₄(0001), by the number of atoms", "Clusters of 2 atoms on bare β-Si₃N₄(0001), by the metal", "Clusters of 2 Al atoms, by the substrate"], "slab": "The slab was cut from the bulk crystal, with five atomic planes. Its lowest layers are held at the bulk's places, and their cut bonds are capped with H. Its top was annealed with the learned potential PET-MAD-S 1.6, and r²SCAN+rVV10 then chose among several forms. Its cell has 123 atoms. This is the cleaved face, whose threefold Si and twofold N atoms have states in the gap. The crystal's own narrow channels run straight through the slab, to its held back. So a structure in which the slab's atoms have moved far can count some of that gain as binding.", "method": "Plane-wave PAW DFT, with a dipole correction, a 2×2 k-mesh and 0.03 eV of Gaussian smearing, from which the energies are extrapolated to none. r²SCAN+rVV10 (cutoff 510 eV) chose the structures. PBEsol (510 eV) and rev-vdW-DF2 (510 eV) relaxed those again wherever they give a value, with no wider search. All are on r²SCAN+rVV10's lattice. HSE06+D3(BJ) (510 eV) gives single points on r²SCAN+rVV10's structures. In the DFT code each final energy had a search for lower electronic states with collinear spins, which doesn't try every magnetic order. There is no spin–orbit, zero-point or thermal term, and no vibrations were calculated. The free atom is in each method's lowest state, which needn't be the real atom's.", "search": "The learned potentials PET-MAD-S v1.6.0 and PET-OMat-S v1.0.0 (with D3) and a third one relaxed 350 random, grown and altered starts, and any that split or came within 4.3 Å of its periodic image was dropped. r²SCAN+rVV10 at 450 eV on a 1×1 k-mesh shifted off Γ began to relax 9 of their low structures, and went on with 4, of which 2 had the full settings. A potential also chose some of the relaxations' steps, but every structure here ends on DFT's own forces (at most 0.06 eV/Å, or 0.08 in the other relaxed methods).", "definitions": "A cluster is heaped if an atom sits on top of others, or stands over 1.2 Å above one and clearly further from the slab, so an upright one counts. Any other is called flat, and can be tilted, puckered or even three-dimensional. Either may be a saddle. One under which a bond of the slab has parted counts apart, as reacted. Reactions, alloying and defects weren't searched for. But for their difference, the energies are of the lower of flat and heaped, and a positive binding is a gain.", "known_errors": "This method missed our own marks against measurements. In r²SCAN+rVV10, dimers' binding on metals had a median error of 47% (0.09 eV; always guessing the measured median gives 34%), too strong in 6 of 14, with the right sign in 10 of 11 changes over 0.1 eV. Lone atoms' binding, nearly all on metals, had a median error of 26% (0.53 eV; always guessing the measured median gives 15%), too strong in 21 of 26, with the right sign in 48 of 62 changes over 0.1 eV. Whether the flat cluster of six is the lower gave the observed wetting in 50 of 59 pairs, and wrongly said 'wets' in 9 and 'does not wet' in 0, while guessing that metals alone are wetted gets 50. No nitride, silica or passivated face was among these. A search of twice the effort from another seed, on 25 random pairs of this sort, ended over 0.1 eV lower for 8 of 129 structures and as much higher for 1 (by at most 1.2 eV, or 11% of that one's binding against free atoms). It found 6 forms that the first hadn't, and missed 3. With a denser mesh (and a metal one layer thicker) or a wider sheet, the binding per atom of 12 clusters of four against free atoms moved by at most 0.09 eV (2%). Heaped less flat moved by at most 0.11 eV (10% of its mean size), but for one case whose new search missed the lowest heap, by 2.0 eV.", "doubts": ["Some of these results are doubtful; see the notes after them."], "energies_eV": {"binding per atom, against lone adatoms": {"r²SCAN+rVV10": -0.79, "PBEsol": -0.48, "rev-vdW-DF2": -0.34, "HSE06+D3(BJ)": -0.66}, "binding of the last atom, against a lone adatom": {"r²SCAN+rVV10": -1.58, "PBEsol": -0.96, "rev-vdW-DF2": -0.68, "HSE06+D3(BJ)": -1.33}, "energy per atom over the bulk metal": {"r²SCAN+rVV10": -0.66, "PBEsol": -0.58, "rev-vdW-DF2": -0.8}, "binding per atom, against free atoms": {"r²SCAN+rVV10": 4.4, "PBEsol": 4.39, "rev-vdW-DF2": 4.15, "HSE06+D3(BJ)": 4.43}}, "agreement_on_the_sign": {"binding per atom, against lone adatoms": "all 4 methods agree"}, "forms_not_found": {"heaped": "Of the heaped structures that r²SCAN+rVV10 followed, 1 became flat."}, "structures_in_r²SCAN+rVV10": {"surface_cell_ang": [[13.16, 0.0], [-6.58, 11.4]], "flat": {"shape": "a line", "raised_atoms": 0, "distances_between_neighbours_ang": [2.59], "each_atom's_nearest_in_the_slab_ang": ["N 1.87", "N 1.86"], "heights_over_the_clean_slab's_highest_atom_but_H_ang": [1.12, 1.09], "largest_move_of_a_slab_atom_but_H_ang": 0.4, "bader_charge_e": 2.69, "atoms'_Hirshfeld_moments_muB": [0.0, 0.0], "moment_of_the_cell_muB": 0.0, "highest_filled_and_lowest_empty_level_on_the_mesh_from_the_vacuum_eV": [-5.15, -3.76], "binding_within_the_cluster_lifted_off_and_frozen_eV": 1.65, "binding_of_that_frozen_cluster_to_the_slab_eV": 7.14, "distance_to_its_periodic_image_ang": 10.8, "atoms_from_its_middle_ang": ["Al -1.01 -0.81 0.01", "Al 1.01 0.81 -0.01"], "nearest_slab_atoms_ang": ["N 1.60 -0.38 -1.32", "N -2.32 -0.75 -1.32", "Si 0.98 2.80 -1.31", "Si 0.67 -1.85 -1.30", "N -0.67 2.93 -1.35", "Si 2.22 0.41 -2.75", "Si -3.15 0.67 -1.56", "Si -1.91 -1.67 -2.79", "N 1.59 2.02 -2.81", "N -0.20 -1.88 -2.84"]}}, "states_in_HSE06+D3(BJ)": {"flat": {"moment_of_the_cell_muB": 0.0, "highest_filled_and_lowest_empty_level_on_the_mesh_from_the_vacuum_eV": [-5.41, -3.47]}, "clean slab": {"band_edges_from_the_vacuum_on_a_3x3_mesh_through_Gamma_eV": [-6.75, -3.02]}}, "lone_adatom": {"binding_against_the_free_atom_eV": {"r²SCAN+rVV10": 5.18, "PBEsol": 4.87, "rev-vdW-DF2": 4.49, "HSE06+D3(BJ)": 5.1}, "in_r²SCAN+rVV10": {"each_atom's_nearest_in_the_slab_ang": ["N 1.87, N 1.87, N 1.87"], "heights_over_the_clean_slab's_highest_atom_but_H_ang": [-0.25], "largest_move_of_a_slab_atom_but_H_ang": 0.54, "bader_charge_e": 2.46, "atoms'_Hirshfeld_moments_muB": [0.1], "moment_of_the_cell_muB": 3.0, "highest_filled_and_lowest_empty_level_on_the_mesh_from_the_vacuum_eV": [-5.35, -3.2]}}, "free_atom's_unpaired_electrons": {"r²SCAN+rVV10": 1.0, "PBEsol": 1.0, "rev-vdW-DF2": 1.0, "HSE06+D3(BJ)": 1.0}, "bulk_metal_cohesive_energy_eV": {"r²SCAN+rVV10": 3.74, "PBEsol": 3.81, "rev-vdW-DF2": 3.35}, "clean_slab_in_r²SCAN+rVV10": {"band_edges_from_the_vacuum_on_a_3x3_mesh_through_Gamma_eV": [-6.19, -3.34]}, "notes_on_the_results": {"doubts": ["The program questioned the state or energy of the lone adatom in r²SCAN+rVV10 (unconfirmed_state) and the lone adatom in HSE06+D3(BJ) (unconfirmed_state)."]}, "run_times": ["relaxations with a learned potential, and not DFT, 5 runs (124 to 125 atoms): 1 to 16 s each on one shared H100.", "search for a cluster's structures on the learned potential PET-MAD-S v1.6.0, 2 runs (124 to 125 atoms): 410 to 1,157 s each on 8 vCPUs (AMD EPYC).", "search for a cluster's structures on the learned potential PET-OMat-S v1.0.0, 2 runs (124 to 125 atoms): 176 to 757 s each on 8 vCPUs (AMD EPYC).", "r²SCAN+rVV10 points of a first look at a cluster, in the DFT code, 11 runs (124 to 125 atoms): 94 to 184 s each on 8 vCPUs (AMD EPYC, AMD EPYC 9755, Intel Xeon).", "r²SCAN+rVV10 points of a first look at a cluster (first steps chosen on PET-MAD-S v1.6.0, corrected to them), in the DFT code, 3 runs (124 to 125 atoms): 114 to 214 s each on 8 vCPUs (AMD EPYC, AMD EPYC 9755).", "r²SCAN+rVV10 points of a first look at a cluster (first steps chosen on PET-OMat-S v1.0.0, corrected to them), in the DFT code, 3 runs (124 to 125 atoms): 127 to 293 s each on 8 vCPUs (Intel Xeon).", "r²SCAN+rVV10 points that relax a cluster (first steps chosen on PET-MAD-S v1.6.0, corrected to them), in the DFT code, 2 runs (125 atoms): 192 to 1,075 s each on 8 vCPUs (AMD EPYC 9755, Intel Xeon).", "r²SCAN+rVV10 points that relax a cluster, in the DFT code (125 atoms): 53 s on 8 vCPUs (Intel Xeon).", "r²SCAN+rVV10 points that relax a cluster (first steps chosen on PET-OMat-S v1.0.0, corrected to them), in the DFT code, 2 runs (124 to 125 atoms): 181 to 247 s each on 8 vCPUs (Intel Xeon).", "r²SCAN+rVV10 points that relax a cluster, with the search for lower states (first steps chosen on PET-MAD-S v1.6.0, corrected to them), in the DFT code (125 atoms): 202 s on 16 vCPUs (Intel Xeon).", "r²SCAN+rVV10 points that relax a cluster, with the search for lower states, in the DFT code (125 atoms): 123 s on 16 vCPUs (AMD EPYC).", "PBEsol points that relax a cluster, with the search for lower states (first steps chosen on PET-MAD-S v1.6.0, corrected to them), in the DFT code (125 atoms): 193 s on 16 vCPUs (AMD EPYC).", "rev-vdW-DF2 points that relax a cluster, with the search for lower states (first steps chosen on PET-MAD-S v1.6.0, corrected to them), in the DFT code (125 atoms): 227 s on 16 vCPUs (AMD EPYC 9755).", "HSE06+D3(BJ) single point of a cluster on its slab, with the search for lower states, in the DFT code (125 atoms): 42 s on one H100.", "r²SCAN+rVV10 single points of a cluster lifted off its slab, with the search for lower states, in the DFT code (2 atoms): 83 s on 8 vCPUs (AMD EPYC).", "r²SCAN+rVV10 relaxation of a clean slab (123 atoms): 102 s on 16 vCPUs (AMD EPYC).", "test of whether clusters break a slab's bonds, on the learned potential PET-MAD-S v1.6.0 (127 atoms): 485 s on 4 vCPUs (AMD EPYC).", "test of whether clusters break a slab's bonds, on the learned potential PET-OMat-S v1.0.0 (127 atoms): 313 s on 4 vCPUs (AMD EPYC).", "drawing of a cluster's random starts, 14 runs (124 to 129 atoms): 3 to 5 s each on 4 vCPUs (AMD EPYC, Intel Xeon).", "r²SCAN+rVV10 points that relax a cluster, with the search for lower states (first steps chosen on PET-OMat-S v1.0.0, corrected to them), in the DFT code (124 atoms): 415 s on 16 vCPUs (AMD EPYC).", "PBEsol relaxation of a clean slab, 2 runs (123 atoms): 16 to 69 s each on 16 vCPUs (AMD EPYC).", "PBEsol points that relax a cluster, with the search for lower states (first steps chosen on PET-OMat-S v1.0.0, corrected to them), in the DFT code (124 atoms): 391 s on 16 vCPUs (Intel Xeon).", "rev-vdW-DF2 relaxation of a clean slab, 2 runs (123 atoms): 26 to 96 s each on 16 vCPUs (AMD EPYC).", "rev-vdW-DF2 points that relax a cluster, with the search for lower states (first steps chosen on PET-OMat-S v1.0.0, corrected to them), in the DFT code (124 atoms): 676 s on 16 vCPUs (Intel Xeon).", "HSE06+D3(BJ) single point of a cluster on its slab, with the search for lower states, in the DFT code (124 atoms): 3,557 s on 32 vCPUs (Intel Xeon).", "r²SCAN+rVV10 single point of a clean slab, with the search for lower states, in the DFT code (123 atoms): 106 s on 16 vCPUs (AMD EPYC).", "r²SCAN+rVV10 states of a free atom in the DFT code (1 atoms): 249 s on 8 vCPUs (AMD EPYC).", "r²SCAN+rVV10 relaxation of a bulk metal in the DFT code (1 atoms): 8 s on 8 vCPUs (AMD EPYC).", "r²SCAN+rVV10 single point of a clean slab, for its band edges, in the DFT code (123 atoms): 8 s on one H200.", "PBEsol single point of a clean slab, with the search for lower states, in the DFT code (123 atoms): 71 s on 16 vCPUs (AMD EPYC).", "PBEsol states of a free atom in the DFT code (1 atoms): 78 s on 8 vCPUs (AMD EPYC).", "PBEsol relaxation of a bulk metal in the DFT code (1 atoms): 6 s on 8 vCPUs (AMD EPYC).", "rev-vdW-DF2 single point of a clean slab, with the search for lower states, in the DFT code (123 atoms): 98 s on 16 vCPUs (AMD EPYC).", "rev-vdW-DF2 states of a free atom in the DFT code (1 atoms): 164 s on 8 vCPUs (AMD EPYC).", "rev-vdW-DF2 relaxation of a bulk metal in the DFT code (1 atoms): 9 s on 8 vCPUs (AMD EPYC).", "HSE06+D3(BJ) single point of a clean slab, with the search for lower states, in the DFT code (123 atoms): 38 s on one H100.", "HSE06+D3(BJ) states of a free atom in the DFT code (1 atoms): 80 s on 8 vCPUs (AMD EPYC).", "HSE06+D3(BJ) single point of a clean slab, for its band edges, in the DFT code (123 atoms): 11 s on one H100."]}